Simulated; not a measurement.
{"formula": "Ba3Ge6O9N4", "space_group": "P3", "property": "infrared spectrum", "method": {"name": "r²SCAN, from the harmonic vibrations at Γ and the Born charges", "program": "dft", "known_error": "In our tests of r²SCAN on 200 measured infrared and Raman lines of 41 crystals, half of the frequencies were within 1.6% and nine in ten within 7%, soft ones worst, but no intensity was compared with a measurement."}, "notes": ["By symmetry, the optical modes are 21A + 21E, seen in both Raman and infrared spectra.", "Only a few kinds of bond are examined in naming a mode's motion, so it may also stretch others.", "The lines are at their harmonic, transverse frequencies. Stability away from Γ wasn't calculated. Intensities are areas, averaged over directions and for a mole of the formula as it's written. A relative one has the largest as 100. Brackets give the direction of the field that is absorbed. Only the main shares of the kinetic energy are given.", "The remaining notes are on the crystal's structure and ground state.", "The gap in r²SCAN is typically 20 to 30% too narrow, by our tests."], "structure": {"cell": {"a": 7.54, "c": 6.974}, "sites": [["Ba", "1a", 0, 0, 0], ["Ba", "1b", "1/3", "2/3", 0.1364], ["Ba", "1c", "2/3", "1/3", 0.1728], ["Ge", "3d", 0.037, 0.7818, 0.4745], ["Ge", "3d", 0.4456, 0.0672, 0.6996], ["O", "3d", 0.0043, 0.3745, 0.9327], ["O", "3d", 0.1165, 0.42, 0.5178], ["O", "3d", 0.2935, 0.2886, 0.2378], ["N", "1a", 0, 0, 0.5334], ["N", "3d", 0.4197, 0.2936, 0.6432]], "relaxed_in": "r²SCAN", "starting_structure": "a guess, made by putting other elements into another crystal's structure, and relaxing or resizing it with learned potentials"}, "values": {"infrared_active_lines": 42, "strongest_line_cm-1": 735, "its_intensity_km_per_mol": 4494, "total_intensity_km_per_mol": 14551, "highest_polar_longitudinal_frequency_cm-1": 892, "lines": [{"frequency_cm-1": 64, "symmetry": "E (⊥ c)", "relative_intensity": 3, "raman_active": true, "kinetic_energy": "Ba 46%, Ge 27%, N 16%"}, {"frequency_cm-1": 66, "symmetry": "A (∥ c)", "relative_intensity": 0, "raman_active": true, "kinetic_energy": "Ba 95%"}, {"frequency_cm-1": 80, "symmetry": "A (∥ c)", "relative_intensity": 0, "raman_active": true, "kinetic_energy": "Ba 95%"}, {"frequency_cm-1": 95, "symmetry": "E (⊥ c)", "relative_intensity": 0, "raman_active": true, "kinetic_energy": "Ba 89%"}, {"frequency_cm-1": 101, "symmetry": "E (⊥ c)", "relative_intensity": 1, "raman_active": true, "kinetic_energy": "Ba 80%"}, {"frequency_cm-1": 111, "symmetry": "A (∥ c)", "relative_intensity": 8, "raman_active": true, "kinetic_energy": "Ba 62%, Ge 21%"}, {"frequency_cm-1": 112, "symmetry": "E (⊥ c)", "relative_intensity": 2, "raman_active": true, "kinetic_energy": "O 61%, Ge 32%"}, {"frequency_cm-1": 128, "symmetry": "E (⊥ c)", "relative_intensity": 1, "raman_active": true, "kinetic_energy": "Ba 31%, Ge 26%, O 22%"}, {"frequency_cm-1": 136, "symmetry": "A (∥ c)", "relative_intensity": 0, "raman_active": true, "kinetic_energy": "O 71%, Ge 19%"}, {"frequency_cm-1": 159, "symmetry": "A (∥ c)", "relative_intensity": 0, "raman_active": true, "kinetic_energy": "Ge 49%, O 36%"}, {"frequency_cm-1": 172, "symmetry": "E (⊥ c)", "relative_intensity": 0, "raman_active": true, "kinetic_energy": "Ge 66%, O 27%"}, {"frequency_cm-1": 180, "symmetry": "A (∥ c)", "relative_intensity": 0, "raman_active": true, "kinetic_energy": "Ge 64%, O 21%"}, {"frequency_cm-1": 198, "symmetry": "A (∥ c)", "relative_intensity": 0, "raman_active": true, "kinetic_energy": "Ge 64%, O 30%"}, {"frequency_cm-1": 210, "symmetry": "E (⊥ c)", "relative_intensity": 9, "raman_active": true, "kinetic_energy": "Ge 46%, O 40%"}, {"frequency_cm-1": 223, "symmetry": "E (⊥ c)", "relative_intensity": 0, "raman_active": true, "kinetic_energy": "Ge 45%, O 38%"}, {"frequency_cm-1": 238, "symmetry": "A (∥ c)", "relative_intensity": 0, "raman_active": true, "kinetic_energy": "O 57%, Ge 31%"}, {"frequency_cm-1": 242, "symmetry": "E (⊥ c)", "relative_intensity": 0, "raman_active": true, "kinetic_energy": "O 67%, Ge 29%"}, {"frequency_cm-1": 259, "symmetry": "E (⊥ c)", "relative_intensity": 3, "raman_active": true, "kinetic_energy": "O 70%, Ge 27%"}, {"frequency_cm-1": 277, "symmetry": "A (∥ c)", "relative_intensity": 0, "raman_active": true, "kinetic_energy": "O 53%, Ge 45%"}, {"frequency_cm-1": 277, "symmetry": "E (⊥ c)", "relative_intensity": 25, "raman_active": true, "kinetic_energy": "O 67%, Ge 30%"}, {"frequency_cm-1": 291, "symmetry": "A (∥ c)", "relative_intensity": 0, "raman_active": true, "kinetic_energy": "O 68%, Ge 28%"}, {"frequency_cm-1": 295, "symmetry": "E (⊥ c)", "relative_intensity": 12, "raman_active": true, "kinetic_energy": "O 62%, Ge 33%"}, {"frequency_cm-1": 306, "symmetry": "A (∥ c)", "relative_intensity": 0, "raman_active": true, "kinetic_energy": "O 71%, Ge 28%"}, {"frequency_cm-1": 328, "symmetry": "A (∥ c)", "relative_intensity": 0, "raman_active": true, "kinetic_energy": "O 61%, Ge 26%"}, {"frequency_cm-1": 330, "symmetry": "E (⊥ c)", "relative_intensity": 20, "raman_active": true, "kinetic_energy": "O 57%, Ge 26%, N 17%"}, {"frequency_cm-1": 360, "symmetry": "A (∥ c)", "relative_intensity": 5, "raman_active": true, "kinetic_energy": "Ge 44%, N 34%, O 21%"}, {"frequency_cm-1": 396, "symmetry": "A (∥ c)", "relative_intensity": 0, "raman_active": true, "kinetic_energy": "O 46%, Ge 27%, N 26%"}, {"frequency_cm-1": 398, "symmetry": "E (⊥ c)", "relative_intensity": 2, "raman_active": true, "kinetic_energy": "Ge 61%, O 25%"}, {"frequency_cm-1": 426, "symmetry": "A (∥ c)", "relative_intensity": 5, "raman_active": true, "kinetic_energy": "N 68%, Ge 23%"}, {"frequency_cm-1": 524, "symmetry": "E (⊥ c)", "relative_intensity": 12, "raman_active": true, "kinetic_energy": "O 72%, Ge 27%", "motion": "stretches Ge–O"}, {"frequency_cm-1": 561, "symmetry": "A (∥ c)", "relative_intensity": 3, "raman_active": true, "kinetic_energy": "O 68%, Ge 28%"}, {"frequency_cm-1": 735, "symmetry": "E (⊥ c)", "relative_intensity": 100, "raman_active": true, "kinetic_energy": "O 48%, N 40%", "motion": "stretches Ge–O and Ge–N"}, {"frequency_cm-1": 754, "symmetry": "A (∥ c)", "relative_intensity": 64, "raman_active": true, "kinetic_energy": "O 77%, Ge 20%", "motion": "stretches Ge–O"}, {"frequency_cm-1": 766, "symmetry": "E (⊥ c)", "relative_intensity": 9, "raman_active": true, "kinetic_energy": "O 68%, Ge 17%, N 16%", "motion": "stretches Ge–O"}, {"frequency_cm-1": 771, "symmetry": "E (⊥ c)", "relative_intensity": 3, "raman_active": true, "kinetic_energy": "O 53%, N 32%", "motion": "stretches Ge–O and Ge–N"}, {"frequency_cm-1": 786, "symmetry": "E (⊥ c)", "relative_intensity": 23, "raman_active": true, "kinetic_energy": "N 50%, O 40%", "motion": "stretches Ge–N and Ge–O"}, {"frequency_cm-1": 795, "symmetry": "A (∥ c)", "relative_intensity": 0, "raman_active": true, "kinetic_energy": "O 83%", "motion": "stretches Ge–O"}, {"frequency_cm-1": 805, "symmetry": "A (∥ c)", "relative_intensity": 0, "raman_active": true, "kinetic_energy": "N 78%, O 15%", "motion": "stretches Ge–N"}, {"frequency_cm-1": 827, "symmetry": "A (∥ c)", "relative_intensity": 0, "raman_active": true, "kinetic_energy": "O 77%, Ge 17%", "motion": "stretches Ge–O"}, {"frequency_cm-1": 847, "symmetry": "E (⊥ c)", "relative_intensity": 0, "raman_active": true, "kinetic_energy": "N 60%, O 36%", "motion": "stretches Ge–N"}, {"frequency_cm-1": 871, "symmetry": "E (⊥ c)", "relative_intensity": 3, "raman_active": true, "kinetic_energy": "N 80%, O 16%", "motion": "stretches Ge–N"}, {"frequency_cm-1": 874, "symmetry": "A (∥ c)", "relative_intensity": 6, "raman_active": true, "kinetic_energy": "N 88%", "motion": "stretches Ge–N"}]}, "ground_state": {"method": "r²SCAN", "program": "dft", "energy_above_hull_meV_per_atom": 1, "magnetic_order": "none"}, "notes_on_the_results": {"notes": ["The Born charges, as means over directions and each element's atoms, are 2.72 for Ba, 3.13 for Ge, −1.97 for O and −2.30 for N. A line's dipole needn't follow from the mean Born charges, since their principal values run from −3.17 to −1.18 for O and from −2.95 to −1.41 for N."]}, "run_times": {"this_property": ["r²SCAN DFPT Γ-point phonons, permittivity and Born charges with their ground state (22 atoms, 36 k-points, further k-points of its own for the field's response): 44 s on 16 vCPUs (AMD EPYC)."]}}